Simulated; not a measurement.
{"material": "P6₃/mmc PtSb(10-10) on I-42m Cu₂ZnSiTe₄(001)", "family": "metals on semiconductors and insulators", "design": {"substrate": "Cu2ZnSiTe4", "film": "PtSb", "fit": 1}, "method": "One abrupt interface between two stoichiometric slabs in vacuum, at 0 K, with the film strained to the substrate. Indices are on the axes of each space group's standard setting. Each crystal was relaxed beforehand in r²SCAN+rVV10 in VASP. The learned potential PET-MAD ranked its faces and endings, and with D3 chose the arrangement, and but for magnetic metals and some other magnets set the film's thinning and inner displacements and each slab's far face, which DFT holds as they are. r²SCAN+rVV10 in our DFT code (PAW, 480 eV, dipole correction) relaxed up to 6 Å on each side of the interface, and the same atoms of each slab alone, for up to three pairs of endings. The values are those of the pair with the highest work of separation less the cost of its two cuts, which is the potential's less what the bare slabs gain in DFT. Band edges are those of the unstrained bulk crystals in HSE06, plus any spin–orbit shift from r²SCAN in VASP, lined up by the atoms' potentials in each slab's middle, and followed to the interface along any field there.", "check_against_measurements": {"summary": "The barriers were compared with published measurements on 249 pairs, whatever face was measured and with a pair's two barriers related by its measured gap, and were 0.45 eV off for electrons and 0.53 for holes (root mean square), with the largest misses on wide gaps. Their differences between two substrates under one metal beat predicting none, though for electrons only narrowly without the gaps of over 5 eV, but those between two metals on one substrate didn't: they were 0.44 eV off against 0.38, though 70% of those measured at 0.2 eV or more had the right sign. The works were compared with those of 62 pairs, mostly from liquid drops on ceramics or glass and then raised by 28% (the median by which the solid metals' calculated surface energies exceed their liquids' measured surface tensions), and were 0.76 J/m² too high on average, most of all on nitrides, SiC and diamond, and their differences were worse than predicting none (1.04 against 0.54 J/m²). The dipole is unchecked. Where two metals' barriers were calculated to differ by 0.65 eV or more, the measured difference was typically a third of that, so a ranking of metals is the calculation's, and may not hold in real contacts. The 25 electron barriers that were calculated at 0.6 eV or less, with 1.5 eV or more for holes, were 0.5 eV too low on average. About a fifth of the library was added after this comparison: most of its magnets, ordered alloys and semimetals, every crystal of over 24 atoms, and those with Pr, Nd or a noble gas. Eleven electron barriers with those metals, seven of them Cr's, were then 0.77 eV off, or 0.43 without Cr on BN, which was 2.2 eV too low. Three more were stopped unfinished.", "properties": {"electron barrier": {"bar": "missed, with an error in a change of substrate of 0.63 eV, against a bar of 0.40 and 1.31 for predicting no change", "least_change_taken_as_resolved": "0.65 eV"}, "hole barrier": {"bar": "missed, with an error in a change of substrate of 0.80 eV, against a bar of 0.40 and 1.71 for predicting no change", "least_change_taken_as_resolved": "0.8 eV"}}, "failed": {"a barrier's change between two metals on one substrate": "an error of 0.44 eV, against a bar of 0.40 and 0.38 for predicting no change", "work of separation": "an error in a change of 1.04 J/m², against a bar of 0.45 and 0.54 for predicting no change"}}, "warnings": ["Nothing tests how far the two crystals would react in time, or whether this interface could be grown. Other faces, endings or oxygen contents can give very different values."], "caution": "Some of these results are doubtful; see the notes after them.", "substrate": {"formula": "Cu2ZnSiTe4", "space_group": "I-42m", "lattice_lengths_A": [5.952, 5.952, 11.845], "face": "(001)", "cells_in_the_ending": 1, "outer_planes_before_relaxing": "Cu, Te₂ at 1.4 Å, ZnSi at 3.0 Å (the cut goes through a plane of Cu₂, and leaves it partly filled, with Cu)", "on_the_relaxed_bare_face": "each element's outermost atom lies at a depth of 0.0 Å for Cu, 0.2 Å for Te, 1.7 Å for Zn and 1.8 Å for Si", "hse06_gap_eV": 0.88, "r2scan_rvv10_gap_without_spin_orbit_coupling_eV": 0.5, "spin_orbit_coupling_included": true, "bare_ionisation_energy_eV": 4.71, "bare_electron_affinity_eV": 3.83}, "film": {"formula": "PtSb", "space_group": "P6_3/mmc", "lattice_lengths_A": [4.16, 4.16, 5.52], "face": "(10-10)", "cells_in_the_ending": 1, "outer_planes_before_relaxing": "Sb, Pt₂ at 1.2 Å, Sb at 2.4 Å", "on_the_relaxed_bare_face": "each element's outermost atom lies at a depth of 0.0 Å for Sb and 1.2 Å for Pt", "note": "The lattice lengths are the unstrained crystal's, and the bare levels the strained film's.", "bare_work_function_eV": 4.68}, "fit": "6 cells of PtSb(10-10) on 4 of Cu₂ZnSiTe₄(001), with [1-210] along [110], in 141.7 Å² and 224 atoms; the film is strained by +1.7% and +1.2% in the plane and −1.4% along its normal", "values": {"electron_barrier_eV": 0.73, "hole_barrier_eV": 0.15, "work_of_separation_J_per_m2": 0.67, "shortest_distance_across_A": 2.61, "interface_dipole_eV": 0.12}, "standard_errors": {"electron_barrier_eV": 0.2, "hole_barrier_eV": 0.2, "interface_dipole_eV": 0.2}, "definitions": {"electron_barrier_eV": "The substrate's conduction edge less the Fermi level.", "hole_barrier_eV": "The Fermi level less the substrate's valence edge.", "work_of_separation_J_per_m2": "The energy to part the interface into two relaxed slabs, with the film still strained.", "shortest_distance_across_A": "The shortest distance between an atom of the substrate and one of the film.", "interface_dipole_eV": "How far joining raises the film's levels against the substrate's, from where a common vacuum level puts them.", "standard_errors": "Rough allowances for tied endings, a field in a slab, charge in r²SCAN's bands or a semimetal's gap on the k-mesh. They aren't statistical, and leave out the method's own error."}, "search": ["the learned potential PET-MAD, with D3's dispersion, relaxed 32 placings, and has a work of separation of 0.73 J/m² for this one", "Cu₂ZnSiTe₄ ends, before relaxing and in one cell of its face, in Cu, Te₂ at 1.4 Å, ZnSi at 3.0 Å (the cut goes through a plane of Cu₂, and leaves it partly filled, with Cu)", "PtSb ends, before relaxing and in one cell of its face, in Sb, Pt₂ at 1.2 Å, Sb at 2.4 Å"], "other_endings": [], "bonding": "shortest distance across 2.61 Å (Pt–Cu, the film's atom first); contacts within 1.17 times their covalent radii and 0.7 Å of both atoms' shortest: Pt–Cu 4.2 per nm² at 2.61–2.96 Å, Sb–Cu 4.2 per nm² at 2.62–2.83 Å", "structure": {"cell_A": [[5.952, 5.952, 0.0], [-11.904, 11.904, 0.0], [0.0, 0.0, 50.4]], "symbols": "Cu Te Te Zn Si Te Te Cu Cu Te Te Zn Si Te Te Cu Cu Te Te Zn Si Te Te Cu Cu Te Te Zn Si Te Te Cu Cu Te Te Zn Si Te Te Cu Cu Te Te Zn Si Te Te Cu Cu Te Te Zn Si Te Te Cu Cu Te Te Zn Si Te Te Cu Cu Te Te Zn Si Te Te Cu Cu Te Te Zn Si Te Te Cu Cu Te Te Zn Si Te Te Cu Cu Te Te Zn Si Te Te Cu Cu Te Te Zn Si Te Te Cu Cu Te Te Zn Si Te Te Cu Cu Te Te Zn Si Te Te Cu Cu Te Te Zn Si Te Te Cu Sb Pt Pt Sb Sb Pt Pt Sb Sb Pt Pt Sb Sb Pt Pt Sb Sb Pt Pt Sb Sb Pt Pt Sb Sb Pt Pt Sb Sb Pt Pt Sb Sb Pt Pt Sb Sb Pt Pt Sb Sb Pt Pt Sb Sb Pt Pt Sb Sb Pt Pt Sb Sb Pt Pt Sb Sb Pt Pt Sb Sb Pt Pt Sb Sb Pt Pt Sb Sb Pt Pt Sb Sb Pt Pt Sb Sb Pt Pt Sb Sb Pt Pt Sb Sb Pt Pt Sb Sb Pt Pt Sb Sb Pt Pt Sb", "substrate_atoms": 128, "positions_from_the_learned_potential_A": [[-2.99, 11.94, 7.04], [-4.73, 10.31, 7.18], [-1.2, 7.56, 7.18], [-2.98, 8.92, 8.68], [-0.0, 11.9, 8.75], [-1.46, 10.47, 10.28], [-4.49, 7.39, 10.28], [-0.0, 8.93, 11.71], [-2.98, 11.9, 11.71], [-1.54, 7.49, 13.13], [-4.42, 10.37, 13.13], [-0.0, 11.9, 14.67], [-2.98, 8.93, 14.67], [-4.42, 7.49, 16.2], [-1.54, 10.37, 16.2], [-2.98, 11.9, 17.63], [-0.0, 8.93, 17.63], [-4.51, 10.46, 19.05], [-1.44, 7.39, 19.05], [-2.98, 8.93, 20.59], [-0.0, 11.9, 20.59], [-1.44, 10.46, 22.13], [-4.51, 7.39, 22.13], [-0.0, 8.93, 23.55], [-2.98, 11.9, 23.55], [-1.54, 7.5, 24.99], [-4.43, 10.37, 25.04], [-5.94, 5.95, 26.62], [-2.97, 8.91, 26.58], [-4.25, 7.35, 28.14], [-1.62, 10.42, 28.15], [-5.95, 8.93, 29.17], [-8.94, 11.94, 7.04], [-4.73, 16.26, 7.18], [-7.15, 7.56, 7.18], [-2.98, 14.87, 8.68], [-5.96, 11.9, 8.75], [-7.42, 10.47, 10.28], [-4.49, 13.34, 10.28], [-5.95, 8.93, 11.71], [-8.93, 11.9, 11.71], [-1.54, 13.44, 13.13], [-4.42, 16.32, 13.13], [-5.95, 11.9, 14.67], [-2.98, 14.88, 14.67], [-4.42, 13.44, 16.2], [-7.49, 10.37, 16.2], [-8.93, 11.9, 17.63], [-5.95, 8.93, 17.63], [-4.51, 16.42, 19.05], [-1.44, 13.34, 19.05], [-2.98, 14.88, 20.59], [-5.95, 11.9, 20.59], [-7.39, 10.46, 22.13], [-4.51, 13.34, 22.13], [-5.95, 8.93, 23.55], [-8.93, 11.9, 23.55], [-7.48, 7.48, 25.04], [-4.41, 16.3, 24.99], [-5.97, 11.91, 26.63], [-2.98, 14.89, 26.58], [-4.34, 13.39, 28.15], [-7.66, 10.5, 28.14], [-6.01, 14.98, 29.18], [2.96, 5.99, 7.04], [1.22, 4.36, 7.18], [-7.15, 13.51, 7.18], [-8.93, 14.87, 8.68], [5.95, 5.95, 8.75], [4.49, 4.51, 10.28], [-10.44, 13.34, 10.28], [-5.95, 14.88, 11.71], [2.98, 5.95, 11.71], [-7.49, 13.44, 13.13], [1.54, 4.42, 13.13], [5.95, 5.95, 14.67], [2.98, 2.98, 14.67], [1.54, 1.54, 16.2], [4.42, 4.42, 16.2], [2.98, 5.95, 17.63], [-5.95, 14.88, 17.63], [1.44, 4.51, 19.05], [-7.39, 13.34, 19.05], [2.98, 2.98, 20.59], [5.95, 5.95, 20.59], [4.51, 4.51, 22.13], [1.44, 1.44, 22.13], [-5.95, 14.88, 23.55], [2.98, 5.95, 23.55], [-7.47, 13.42, 24.99], [1.53, 4.42, 24.92], [5.94, 5.96, 26.48], [2.95, 2.99, 26.46], [-10.36, 13.42, 28.0], [4.25, 4.56, 27.94], [0.01, 2.97, 29.54], [-2.99, 5.99, 7.04], [1.22, 10.31, 7.18], [-1.2, 1.61, 7.18], [2.97, 8.92, 8.68], [-0.0, 5.95, 8.75], [-1.46, 4.51, 10.28], [1.46, 7.39, 10.28], [-0.0, 2.98, 11.71], [-2.98, 5.95, 11.71], [4.42, 7.49, 13.13], [1.54, 10.37, 13.13], [-0.0, 5.95, 14.67], [2.98, 8.93, 14.67], [1.54, 7.49, 16.2], [-1.54, 4.42, 16.2], [-2.98, 5.95, 17.63], [-0.0, 2.98, 17.63], [1.44, 10.46, 19.05], [4.51, 7.39, 19.05], [2.98, 8.93, 20.59], [-0.0, 5.95, 20.59], [-1.44, 4.51, 22.13], [1.44, 7.39, 22.13], [-0.0, 2.98, 23.55], [-2.98, 5.95, 23.55], [-1.52, 1.53, 24.92], [1.52, 10.38, 25.0], [0.01, 5.94, 26.48], [-2.95, 2.96, 26.47], [1.69, 7.35, 27.95], [-1.54, 4.42, 28.0], [0.05, 8.84, 29.19], [2.99, 5.94, 43.36], [3.5, 8.4, 42.17], [-0.49, 0.49, 42.17], [-9.9, 12.88, 41.19], [4.48, 7.43, 39.87], [-0.98, 3.96, 38.74], [1.01, 1.97, 38.75], [-11.4, 11.4, 37.6], [2.99, 5.94, 36.37], [3.48, 8.41, 35.22], [5.46, 6.44, 35.22], [-9.93, 12.9, 34.09], [4.47, 7.43, 32.78], [1.98, 6.94, 31.82], [4.0, 4.93, 31.82], [-5.39, 17.29, 30.63], [-4.94, 13.87, 43.36], [-4.44, 16.34, 42.17], [-8.42, 8.43, 42.17], [-5.94, 8.91, 41.19], [-3.46, 15.36, 39.87], [-8.92, 11.89, 38.74], [-6.93, 9.91, 38.75], [-7.43, 7.43, 37.6], [-4.95, 13.88, 36.37], [-10.39, 10.42, 35.23], [-8.42, 8.43, 35.23], [-5.94, 8.92, 34.09], [-9.39, 9.4, 32.81], [-5.93, 14.86, 31.82], [-3.96, 12.88, 31.8], [-1.51, 13.31, 30.64], [-0.97, 9.9, 43.36], [-0.47, 12.37, 42.17], [-4.46, 4.46, 42.17], [-1.97, 4.95, 41.19], [0.51, 11.4, 39.87], [-4.95, 7.93, 38.74], [-2.96, 5.94, 38.75], [-3.46, 3.46, 37.6], [-0.98, 9.91, 36.37], [-6.43, 6.44, 35.22], [-4.44, 4.47, 35.24], [-1.95, 4.93, 34.1], [-5.44, 5.47, 32.8], [-1.97, 10.89, 31.8], [0.0, 8.92, 31.82], [-3.53, 3.54, 30.65], [0.02, 2.96, 43.36], [0.52, 5.43, 42.17], [2.49, 3.47, 42.17], [-6.93, 15.86, 41.19], [1.5, 4.45, 39.87], [1.99, 6.93, 38.74], [3.99, 4.95, 38.75], [-8.42, 14.37, 37.6], [0.01, 2.96, 36.37], [0.52, 5.44, 35.21], [2.49, 3.47, 35.22], [-6.93, 15.85, 34.12], [1.51, 4.45, 32.78], [-0.98, 3.96, 31.73], [1.01, 1.97, 31.73], [-8.35, 14.29, 30.64], [-7.92, 10.9, 43.36], [-7.41, 13.36, 42.17], [-5.45, 11.4, 42.17], [-2.96, 11.89, 41.19], [-6.44, 12.39, 39.87], [-5.94, 14.87, 38.74], [-3.95, 12.88, 38.75], [-4.45, 10.41, 37.6], [-7.92, 10.9, 36.37], [-7.44, 13.37, 35.23], [-5.45, 11.4, 35.22], [-2.96, 11.89, 34.12], [-6.44, 12.36, 32.8], [-8.92, 11.87, 31.8], [-6.92, 9.88, 31.75], [-4.41, 10.47, 30.64], [-3.95, 6.93, 43.36], [-3.45, 9.4, 42.17], [-1.48, 7.43, 42.17], [1.01, 7.92, 41.19], [-2.47, 8.42, 39.87], [-1.98, 10.9, 38.74], [0.02, 8.91, 38.75], [-0.48, 6.44, 37.6], [-3.96, 6.93, 36.37], [-3.46, 9.41, 35.22], [-1.49, 7.42, 35.23], [1.0, 7.93, 34.13], [-2.5, 8.43, 32.81], [-4.96, 7.95, 31.75], [-2.96, 5.96, 31.81], [-0.53, 6.49, 30.63]], "relaxed_positions_A": [[-2.99, 11.94, 7.04], [-4.73, 10.31, 7.18], [-1.2, 7.56, 7.18], [-2.98, 8.92, 8.68], [-0.0, 11.9, 8.75], [-1.46, 10.47, 10.28], [-4.49, 7.39, 10.28], [0.0, 8.93, 11.71], [-2.98, 11.9, 11.71], [-1.54, 7.49, 13.13], [-4.42, 10.37, 13.13], [0.0, 11.9, 14.67], [-2.98, 8.93, 14.67], [-4.42, 7.49, 16.2], [-1.54, 10.37, 16.2], [-2.98, 11.9, 17.63], [0.0, 8.93, 17.63], [-4.51, 10.46, 19.05], [-1.44, 7.39, 19.05], [-2.98, 8.93, 20.59], [0.0, 11.9, 20.59], [-1.44, 10.46, 22.13], [-4.51, 7.39, 22.13], [0.0, 8.93, 23.55], [-2.98, 11.9, 23.55], [-1.54, 7.49, 24.97], [-4.43, 10.37, 25.01], [-5.95, 5.96, 26.6], [-2.97, 8.93, 26.53], [-4.25, 7.37, 28.11], [-1.61, 10.4, 28.13], [-5.95, 8.93, 29.16], [-8.94, 11.94, 7.04], [-4.73, 16.26, 7.18], [-7.15, 7.56, 7.18], [-2.98, 14.87, 8.68], [-5.96, 11.9, 8.75], [-7.42, 10.47, 10.28], [-4.49, 13.34, 10.28], [-5.95, 8.93, 11.71], [-8.93, 11.9, 11.71], [-1.54, 13.44, 13.13], [-4.42, 16.32, 13.13], [-5.95, 11.9, 14.67], [-2.98, 14.88, 14.67], [-4.42, 13.44, 16.2], [-7.49, 10.37, 16.2], [-8.93, 11.9, 17.63], [-5.95, 8.93, 17.63], [-4.51, 16.42, 19.05], [-1.44, 13.34, 19.05], [-2.98, 14.88, 20.59], [-5.95, 11.9, 20.59], [-7.39, 10.46, 22.13], [-4.51, 13.34, 22.13], [-5.95, 8.93, 23.55], [-8.93, 11.9, 23.55], [-7.47, 7.48, 25.01], [-4.41, 16.31, 24.97], [-5.96, 11.9, 26.61], [-2.98, 14.88, 26.54], [-4.34, 13.4, 28.13], [-7.65, 10.48, 28.11], [-6.02, 14.97, 29.19], [2.96, 5.99, 7.04], [1.22, 4.36, 7.18], [-7.15, 13.51, 7.18], [-8.93, 14.87, 8.68], [5.95, 5.95, 8.75], [4.49, 4.51, 10.28], [-10.44, 13.34, 10.28], [-5.95, 14.88, 11.71], [2.98, 5.95, 11.71], [-7.49, 13.44, 13.13], [1.54, 4.42, 13.13], [5.95, 5.95, 14.67], [2.98, 2.98, 14.67], [1.54, 1.54, 16.2], [4.42, 4.42, 16.2], [2.98, 5.95, 17.63], [-5.95, 14.88, 17.63], [1.44, 4.51, 19.05], [-7.39, 13.34, 19.05], [2.98, 2.98, 20.59], [5.95, 5.95, 20.59], [4.51, 4.51, 22.13], [1.44, 1.44, 22.13], [-5.95, 14.88, 23.55], [2.98, 5.95, 23.55], [-7.47, 13.42, 24.98], [1.52, 4.42, 24.91], [5.94, 5.95, 26.46], [2.95, 2.98, 26.45], [-10.36, 13.43, 28.01], [4.25, 4.55, 27.96], [0.01, 2.97, 29.53], [-2.99, 5.99, 7.04], [1.22, 10.31, 7.18], [-1.2, 1.61, 7.18], [2.97, 8.92, 8.68], [-0.0, 5.95, 8.75], [-1.46, 4.51, 10.28], [1.46, 7.39, 10.28], [0.0, 2.98, 11.71], [-2.98, 5.95, 11.71], [4.42, 7.49, 13.13], [1.54, 10.37, 13.13], [0.0, 5.95, 14.67], [2.98, 8.93, 14.67], [1.54, 7.49, 16.2], [-1.54, 4.42, 16.2], [-2.98, 5.95, 17.63], [0.0, 2.98, 17.63], [1.44, 10.46, 19.05], [4.51, 7.39, 19.05], [2.98, 8.93, 20.59], [0.0, 5.95, 20.59], [-1.44, 4.51, 22.13], [1.44, 7.39, 22.13], [0.0, 2.98, 23.55], [-2.98, 5.95, 23.55], [-1.52, 1.53, 24.91], [1.52, 10.39, 24.98], [0.01, 5.95, 26.46], [-2.95, 2.97, 26.45], [1.7, 7.35, 27.96], [-1.53, 4.42, 28.01], [0.06, 8.84, 29.2], [2.99, 5.93, 43.39], [3.5, 8.4, 42.21], [-0.49, 0.49, 42.21], [-9.9, 12.88, 41.22], [4.48, 7.43, 39.9], [-0.98, 3.96, 38.78], [1.01, 1.97, 38.78], [-11.4, 11.4, 37.63], [2.99, 5.94, 36.41], [3.49, 8.41, 35.25], [5.46, 6.44, 35.23], [-9.93, 12.91, 34.13], [4.47, 7.43, 32.78], [1.97, 6.95, 31.84], [4.0, 4.93, 31.85], [-5.41, 17.28, 30.66], [-4.94, 13.87, 43.39], [-4.44, 16.34, 42.21], [-8.42, 8.43, 42.21], [-5.94, 8.91, 41.22], [-3.46, 15.36, 39.9], [-8.92, 11.89, 38.78], [-6.93, 9.91, 38.78], [-7.43, 7.43, 37.63], [-4.95, 13.88, 36.41], [-10.39, 10.41, 35.25], [-8.42, 8.42, 35.26], [-5.94, 8.92, 34.13], [-9.38, 9.4, 32.82], [-5.91, 14.85, 31.84], [-3.95, 12.88, 31.82], [-1.5, 13.32, 30.65], [-0.97, 9.9, 43.39], [-0.47, 12.37, 42.21], [-4.46, 4.46, 42.21], [-1.97, 4.94, 41.22], [0.51, 11.39, 39.9], [-4.95, 7.93, 38.78], [-2.96, 5.94, 38.78], [-3.46, 3.46, 37.63], [-0.98, 9.91, 36.41], [-6.43, 6.43, 35.25], [-4.44, 4.47, 35.26], [-1.95, 4.93, 34.13], [-5.45, 5.47, 32.81], [-1.98, 10.9, 31.82], [-0.02, 8.93, 31.84], [-3.55, 3.52, 30.67], [0.02, 2.96, 43.39], [0.52, 5.43, 42.21], [2.49, 3.47, 42.21], [-6.93, 15.86, 41.22], [1.5, 4.45, 39.9], [1.99, 6.93, 38.78], [3.99, 4.95, 38.78], [-8.42, 14.37, 37.63], [0.01, 2.96, 36.41], [0.52, 5.44, 35.23], [2.49, 3.47, 35.25], [-6.93, 15.85, 34.16], [1.51, 4.45, 32.78], [-0.98, 3.96, 31.73], [1.0, 1.97, 31.73], [-8.33, 14.32, 30.67], [-7.92, 10.89, 43.39], [-7.41, 13.36, 42.21], [-5.45, 11.4, 42.21], [-2.96, 11.89, 41.22], [-6.44, 12.39, 39.9], [-5.94, 14.87, 38.78], [-3.95, 12.88, 38.78], [-4.45, 10.4, 37.63], [-7.92, 10.9, 36.41], [-7.44, 13.36, 35.26], [-5.45, 11.4, 35.25], [-2.96, 11.89, 34.15], [-6.43, 12.36, 32.81], [-8.92, 11.89, 31.84], [-6.92, 9.89, 31.78], [-4.43, 10.46, 30.65], [-3.95, 6.93, 43.39], [-3.45, 9.4, 42.21], [-1.48, 7.43, 42.21], [1.01, 7.92, 41.22], [-2.47, 8.42, 39.9], [-1.98, 10.9, 38.78], [0.02, 8.91, 38.78], [-0.48, 6.44, 37.63], [-3.96, 6.93, 36.41], [-3.46, 9.41, 35.26], [-1.49, 7.42, 35.26], [1.0, 7.93, 34.16], [-2.5, 8.43, 32.83], [-4.97, 7.94, 31.78], [-2.96, 5.95, 31.84], [-0.52, 6.5, 30.66]], "largest_force_eV_per_A": 0.034}, "notes_on_the_results": {"known_limit": "Against measurements of liquid metals on crystals with a gap, this method's works of separation did worse than predicting no change. They are those of ideal, clean faces, and can be many times the measured ones, above all on diamond, SiC and nitrides. Our DFT code often warns that a k-mesh, which is shifted off Γ, lacks the crystal's symmetry. For 107 bulk crystals with that warning, the HSE06 gaps were within 0.1 eV of VASP's. Its effect on the slabs is untested. ", "warnings": ["Cu₂ZnSiTe₄'s bare levels, and so the dipole, are those of its partly filled plane, and may be far from a real surface's. So may the line-up, where the crystals hardly bond.", "The Fermi level has reached r²SCAN's own valence band, whose carriers hold it back, so the barriers are less sure. The edges are read just behind the relaxed atoms.", "Alone, the slab of Cu₂ZnSiTe₄ has rearranged, moving an atom of Cu by 1.2 Å. Its bare levels are that slab's, and the work is measured against it."]}, "run_times": ["structure search with the learned potential PET-MAD and D3 (224 atoms): 364 s on 16 vCPUs (AMD EPYC).", "r²SCAN+rVV10 potentials and edges of a bulk crystal in our DFT code (8 atoms): 8 s on 16 vCPUs (AMD EPYC).", "HSE06 band edges of a bulk crystal in our DFT code (8 atoms): 17 s on 16 vCPUs (AMD EPYC).", "r²SCAN+rVV10 relaxation of a slab in our DFT code, 3 runs (96 to 224 atoms): 159 to 1,235 s each on 16 vCPUs (AMD EPYC).", "r²SCAN+rVV10 single point of a slab in our DFT code (224 atoms): 593 s on 60 vCPUs (AMD EPYC).", "r²SCAN+rVV10 single point of a slab in our DFT code, 2 runs (96 to 128 atoms): 124 to 212 s each on 16 vCPUs (AMD EPYC)."]}